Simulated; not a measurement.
{"property": "nucleation of a metal on a surface: a small cluster, flat against heaped", "metal": "Ag", "atoms": 4, "substrate": "hydroxylated monoclinic HfO₂(-111), with 2.3 terminal OH and 2.3 bridging OH per nm²", "series": ["Ag clusters on hydroxylated monoclinic HfO₂(-111), with 2.3 terminal OH and 2.3 bridging OH per nm², by the number of atoms", "Clusters of 4 atoms on hydroxylated monoclinic HfO₂(-111), with 2.3 terminal OH and 2.3 bridging OH per nm², by the metal", "Clusters of 4 Ag atoms, by the substrate"], "slab": "The slab was cut from the bulk crystal, with 3 trilayers, of which the lowest is held. Water was split on it, at places that were sought with the learned potential PET-MAD and ranked in r²SCAN+rVV10. Its back has the same ending, which is held too. Its cell has 126 atoms. A terminal OH can lean over to bridge two Hf at almost no change of energy, so an adsorbate can move it. On the like face of ZrO₂ every OH is bridging.", "method": "Plane-wave PAW DFT, with a dipole correction, a 2×2 k-mesh and 0.03 eV of Gaussian smearing, from which the energies are extrapolated to none. r²SCAN+rVV10 (cutoff 570 eV) chose the structures. PBEsol (510 eV) and rev-vdW-DF2 (510 eV) relaxed those again wherever they give a value, with no wider search. All are on r²SCAN+rVV10's lattice. HSE06+D3(BJ) (510 eV) gives single points on r²SCAN+rVV10's structures. In the DFT code each final energy had a search for lower electronic states with collinear spins, which doesn't try every magnetic order. There is no spin–orbit, zero-point or thermal term, and no vibrations were calculated. The free atom is in each method's lowest state, which needn't be the real atom's.", "search": "The learned potentials PET-MAD-S v1.6.0 and PET-OMat-S v1.0.0 (with D3) and a third one relaxed 450 random, grown and altered starts, and any that split or came within 4.3 Å of its periodic image was dropped. r²SCAN+rVV10 at 450 eV on a 1×1 k-mesh shifted off Γ began to relax 18 of their low structures, and went on with 8, of which 4 had the full settings. A potential also chose some of the relaxations' steps, but every structure here ends on DFT's own forces (at most 0.06 eV/Å, or 0.08 in the other relaxed methods).", "definitions": "A cluster is heaped if an atom sits on top of others, or stands over 1.2 Å above one and clearly further from the slab, so an upright one counts. Any other is called flat, and can be tilted, puckered or even three-dimensional. Either may be a saddle. One under which a bond of the slab has parted counts apart, as reacted. Reactions, alloying and defects weren't searched for. But for their difference, the energies are of the lower of flat and heaped, and a positive binding is a gain.", "known_errors": "This method missed our own marks against measurements. In r²SCAN+rVV10, dimers' binding on metals had a median error of 47% (0.09 eV; always guessing the measured median gives 34%), too strong in 6 of 14, with the right sign in 10 of 11 changes over 0.1 eV. Lone atoms' binding, nearly all on metals, had a median error of 26% (0.53 eV; always guessing the measured median gives 15%), too strong in 21 of 26, with the right sign in 48 of 62 changes over 0.1 eV. Whether the flat cluster of six is the lower gave the observed wetting in 50 of 59 pairs, and wrongly said 'wets' in 9 and 'does not wet' in 0, while guessing that metals alone are wetted gets 50. No nitride, silica or passivated face was among these. A search of twice the effort from another seed, on 25 random pairs of this sort, ended over 0.1 eV lower for 8 of 129 structures and as much higher for 1 (by at most 1.2 eV, or 11% of that one's binding against free atoms). It found 6 forms that the first hadn't, and missed 3. With a denser mesh (and a metal one layer thicker) or a wider sheet, the binding per atom of 12 clusters of four against free atoms moved by at most 0.09 eV (2%). Heaped less flat moved by at most 0.11 eV (10% of its mean size), but for one case whose new search missed the lowest heap, by 2.0 eV.", "energies_eV": {"heaped less flat, for the whole cluster (positive if flat is lower)": {"r²SCAN+rVV10": 0.42, "PBEsol": 0.38, "rev-vdW-DF2": 0.22, "HSE06+D3(BJ)": 0.35}, "binding per atom, against lone adatoms": {"r²SCAN+rVV10": 1.07, "PBEsol": 1.18, "rev-vdW-DF2": 1.03, "HSE06+D3(BJ)": 1.02}, "binding of the last atom, against a lone adatom": {"r²SCAN+rVV10": 1.63, "PBEsol": 1.84, "rev-vdW-DF2": 1.59}, "energy per atom over the bulk metal": {"r²SCAN+rVV10": 1.23, "PBEsol": 1.26, "rev-vdW-DF2": 1.12}, "binding per atom, against free atoms": {"r²SCAN+rVV10": 1.94, "PBEsol": 1.83, "rev-vdW-DF2": 1.65, "HSE06+D3(BJ)": 1.75}, "binding against two clusters, of 2 and 2 atoms": {"r²SCAN+rVV10": 0.61, "PBEsol": 0.69, "rev-vdW-DF2": 0.51, "HSE06+D3(BJ)": 0.56}}, "agreement_on_the_sign": {"heaped less flat, for the whole cluster (positive if flat is lower)": "all 4 methods agree", "binding per atom, against lone adatoms": "all 4 methods agree"}, "structures_in_r²SCAN+rVV10": {"surface_cell_ang": [[11.87, 0.0], [-4.94, 11.03]], "flat": {"shape": "planar", "raised_atoms": 0, "distances_between_neighbours_ang": [2.56, 2.58, 2.65, 2.72], "each_atom's_nearest_in_the_slab_ang": ["O 2.24", "O 2.70", "H 2.39, O 2.46", "O 2.27"], "heights_over_the_clean_slab's_highest_atom_but_H_ang": [0.98, 1.33, 0.84, 1.0], "largest_move_of_a_slab_atom_but_H_ang": 0.42, "bader_charge_e": 0.11, "atoms'_Hirshfeld_moments_muB": [0.0, 0.0, 0.0, 0.0], "moment_of_the_cell_muB": 0.0, "highest_filled_and_lowest_empty_level_on_the_mesh_from_the_vacuum_eV": [-4.61, -2.43], "binding_within_the_cluster_lifted_off_and_frozen_eV": 4.71, "binding_of_that_frozen_cluster_to_the_slab_eV": 3.06, "distance_to_its_periodic_image_ang": 8.2, "atoms_from_its_middle_ang": ["Ag 1.96 0.96 -0.05", "Ag -0.22 -0.49 0.29", "Ag -1.44 -2.68 -0.20", "Ag -0.29 2.21 -0.04"], "nearest_slab_atoms_ang": ["O 3.54 -0.37 -0.93", "O -2.05 3.34 -0.94", "H -2.03 -4.95 -0.66", "O -2.83 -4.55 -1.02", "O 0.10 3.27 -2.45", "O -0.72 -0.32 -2.35", "H 4.41 -0.43 -0.53", "O -0.54 -4.21 -2.45", "H -2.83 3.59 -0.44", "O 2.57 1.77 -2.85", "Hf 0.34 -2.19 -2.58", "H -2.98 1.30 -1.20", "Hf 0.54 1.22 -2.90", "Hf -2.61 -3.78 -2.97", "O 1.67 -0.62 -2.86"]}, "heaped": {"shape": "planar", "raised_atoms": 1, "distances_between_neighbours_ang": [2.6, 2.62, 2.66, 2.77], "each_atom's_nearest_in_the_slab_ang": ["H 2.62, H 2.89, Hf 2.93", "O 2.64", "H 2.46", "O 2.28"], "heights_over_the_clean_slab's_highest_atom_but_H_ang": [1.21, 1.12, 2.31, 0.66], "largest_move_of_a_slab_atom_but_H_ang": 1.6, "bader_charge_e": 0.12, "atoms'_Hirshfeld_moments_muB": [0.0, 0.0, 0.0, 0.0], "moment_of_the_cell_muB": 0.0, "highest_filled_and_lowest_empty_level_on_the_mesh_from_the_vacuum_eV": [-4.75, -2.66], "binding_within_the_cluster_lifted_off_and_frozen_eV": 4.72, "binding_of_that_frozen_cluster_to_the_slab_eV": 2.63, "distance_to_its_periodic_image_ang": 7.8, "atoms_from_its_middle_ang": ["Ag -1.05 -2.95 -0.12", "Ag -0.08 -0.53 -0.20", "Ag -0.43 1.83 0.99", "Ag 1.56 1.65 -0.66"], "nearest_slab_atoms_ang": ["O 3.34 0.43 -1.39", "H -1.93 2.47 -0.86", "H -2.62 -4.93 -0.81", "O -1.27 -0.70 -2.56", "O 2.16 3.91 -1.94", "O 1.96 1.44 -3.33", "H 1.56 -3.76 -1.07", "H 3.89 -0.06 -0.77", "Hf -0.17 -2.57 -2.89", "O -1.09 -4.55 -2.70", "O 1.16 -0.96 -3.01", "O -0.44 2.86 -2.71", "Hf -0.03 0.84 -3.24", "O 1.61 -3.44 -1.97", "O -3.43 -4.86 -1.33", "H 2.69 4.65 -1.54", "O -2.76 2.60 -1.34"]}}, "states_in_HSE06+D3(BJ)": {"flat": {"moment_of_the_cell_muB": 0.0, "highest_filled_and_lowest_empty_level_on_the_mesh_from_the_vacuum_eV": [-4.67, -2.04]}, "heaped": {"moment_of_the_cell_muB": 0.0, "highest_filled_and_lowest_empty_level_on_the_mesh_from_the_vacuum_eV": [-4.82, -2.38]}, "clean slab": {"band_edges_from_the_vacuum_on_a_2x2_mesh_through_Gamma_eV": [-7.74, -1.76]}, "D3's_part_of_heaped_less_flat_which_can_jump_with_coordination_eV": 0.15}, "lone_adatom": {"binding_against_the_free_atom_eV": {"r²SCAN+rVV10": 0.87, "PBEsol": 0.65, "rev-vdW-DF2": 0.62, "HSE06+D3(BJ)": 0.73}, "in_r²SCAN+rVV10": {"each_atom's_nearest_in_the_slab_ang": ["O 2.34"], "heights_over_the_clean_slab's_highest_atom_but_H_ang": [0.89], "largest_move_of_a_slab_atom_but_H_ang": 0.14, "bader_charge_e": 0.05, "atoms'_Hirshfeld_moments_muB": [0.7], "moment_of_the_cell_muB": 1.0, "highest_filled_and_lowest_empty_level_on_the_mesh_from_the_vacuum_eV": [-4.43, -3.23]}}, "free_atom's_unpaired_electrons": {"r²SCAN+rVV10": 1.0, "PBEsol": 1.0, "rev-vdW-DF2": 1.0, "HSE06+D3(BJ)": 1.0}, "bulk_metal_cohesive_energy_eV": {"r²SCAN+rVV10": 3.17, "PBEsol": 3.09, "rev-vdW-DF2": 2.77}, "clean_slab_in_r²SCAN+rVV10": {"band_edges_from_the_vacuum_on_a_2x2_mesh_through_Gamma_eV": [-7.01, -2.15]}, "other_runs": "Those of the lone adatom, the clean slab and the other references are in this pair's record of two atoms, and each smaller cluster's in its own.", "run_times": ["relaxations with a learned potential, and not DFT, 5 runs (130 atoms): 1 to 26 s each on one shared H100.", "search for a cluster's structures on the learned potential PET-MAD-S v1.6.0 (130 atoms): 1,001 s on 8 vCPUs (AMD EPYC).", "search for a cluster's structures on the learned potential PET-OMat-S v1.0.0 (130 atoms): 695 s on 8 vCPUs (AMD EPYC).", "r²SCAN+rVV10 points of a first look at a cluster, in the DFT code, 8 runs (130 atoms): 193 to 475 s each on 8 vCPUs (AMD EPYC, Intel Xeon).", "r²SCAN+rVV10 points of a first look at a cluster (first steps chosen on PET-MAD-S v1.6.0, corrected to them), in the DFT code, 6 runs (130 atoms): 221 to 554 s each on 8 vCPUs (AMD EPYC, Intel Xeon).", "r²SCAN+rVV10 points of a first look at a cluster (first steps chosen on PET-OMat-S v1.0.0, corrected to them), in the DFT code, 4 runs (130 atoms): 242 to 462 s each on 8 vCPUs (AMD EPYC).", "r²SCAN+rVV10 points that relax a cluster (first steps chosen on PET-OMat-S v1.0.0, corrected to them), in the DFT code, 2 runs (130 atoms): 112 to 195 s each on 8 vCPUs (AMD EPYC).", "r²SCAN+rVV10 points that relax a cluster, in the DFT code, 5 runs (130 atoms): 54 to 140 s each on 8 vCPUs (AMD EPYC, Intel Xeon).", "r²SCAN+rVV10 points that relax a cluster (first steps chosen on PET-MAD-S v1.6.0, corrected to them), in the DFT code (130 atoms): 180 s on 8 vCPUs (AMD EPYC).", "r²SCAN+rVV10 points that relax a cluster, with the search for lower states, in the DFT code, 3 runs (130 atoms): 656 to 803 s each on 16 vCPUs (AMD EPYC, Intel Xeon).", "r²SCAN+rVV10 points that relax a cluster, with the search for lower states (first steps chosen on PET-OMat-S v1.0.0, corrected to them), in the DFT code (130 atoms): 614 s on 16 vCPUs (AMD EPYC).", "PBEsol points that relax a cluster, with the search for lower states, in the DFT code, 2 runs (130 atoms): 367 to 936 s each on 16 vCPUs (AMD EPYC, Intel Xeon).", "rev-vdW-DF2 points that relax a cluster, with the search for lower states, in the DFT code, 2 runs (130 atoms): 321 to 485 s each on 16 vCPUs (AMD EPYC, Intel Xeon).", "HSE06+D3(BJ) single point, with no result as it ran out of memory, 2 runs: 2,013 to 3,025 s each on 32 vCPUs (AMD EPYC, AMD EPYC 9755).", "HSE06+D3(BJ) single point of a cluster on its slab, with the search for lower states, in the DFT code, 2 runs (130 atoms): 107 to 111 s each on one H100.", "r²SCAN+rVV10 single points of a cluster lifted off its slab, with the search for lower states, in the DFT code, 2 runs (4 atoms): 39 to 42 s each on 8 vCPUs (AMD EPYC)."]}